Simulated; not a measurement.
{"formula": "K2Al2Si3S10", "space_group": "Fdd2", "property": "Bader charges", "method": {"name": "r²SCAN+rVV10, with Bader's analysis of the density", "program": "our DFT code", "known_error": "In our tests on over 100 crystals, our DFT code's and VASP's mean charges of an element differed by 0.01 e in the median, and by about 0.3 e at most, in perchlorates, where our DFT code's match a calculation with all the electrons."}, "notes": ["Sites are numbered by element in the order of the structure's list, and are given only where an element's atoms differ by 0.05 e or more.", "A Bader charge is not an oxidation state: in a salt it's usually smaller, and in an alloy it also counts how the atoms share the space.", "Our own script averages the atoms' charges, and gives any maximum of the density on a bond between two like atoms of a non-metal or metalloid to those atoms.", "The remaining notes are on the crystal's structure and ground state.", "The gap in r²SCAN+rVV10 is typically 20 to 30% too narrow, by our tests."], "values": {"mean_charges_e": {"K": 0.87, "Al": 2.34, "Si": 2.7, "S": -1.45}, "charges_of_unlike_sites_e": {"S1": -1.47, "S2": -1.41, "S3": -1.47, "S4": -1.45, "S5": -1.47}, "mean_basin_volumes_Å3": {"K": 23.4, "Al": 5.2, "Si": 5.7, "S": 33.9}}, "structure": {"cell": {"a": 20.228, "b": 22.39, "c": 7.462}, "sites": [["K", "16b", 0.0563, 0.1828, 0], ["Al", "16b", 0.0399, 0.0893, 0.4803], ["Si", "8a", 0, 0, 0.8674], ["Si", "16b", 0.105, 0.4658, 0.7421], ["S", "16b", 0.0435, 0.1914, 0.4654], ["S", "16b", 0.0518, 0.4318, 0.5126], ["S", "16b", 0.0704, 0.4208, 0.9705], ["S", "16b", 0.0751, 0.0522, 0.7445], ["S", "16b", 0.1049, 0.0599, 0.2524]], "relaxed_in": "r²SCAN+rVV10", "starting_structure": "a guess, made by putting other elements into another crystal's structure, and relaxing or resizing it with learned potentials"}, "ground_state": {"method": "r²SCAN+rVV10", "program": "our DFT code", "energy_above_hull_meV_per_atom": 37, "magnetic_order": "none"}, "notes_on_the_results": {"notes": ["The basins leave out 2% of the cell, where the density is under 0.001 electrons per bohr³."]}, "run_times": {"this_property": ["Our DFT code, r²SCAN+rVV10 single point with Bader charges (34 atoms, 48 k-points): 47 s on 16 vCPUs (Intel Xeon)."]}}